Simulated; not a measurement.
{"material": "Fd-3m MgAl₂O₄(100) on I4/mmm Ba₂ZrO₄(001)", "family": "junctions of semiconductors and insulators", "design": {"substrate": "Ba2ZrO4", "film": "MgAl2O4", "fit": 1}, "method": "One abrupt interface between two stoichiometric slabs in vacuum, at 0 K, with the film strained to the substrate. Indices are on the axes of each space group's standard setting. Each crystal was relaxed beforehand in r²SCAN+rVV10 in VASP. The learned potential PET-MAD ranked its faces and endings, and with D3 chose the arrangement, and but for magnetic metals and some other magnets set the film's thinning and inner displacements and each slab's far face, which DFT holds as they are. r²SCAN+rVV10 in our DFT code (PAW, 480 eV, dipole correction) relaxed up to 6 Å on each side of the interface, and the same atoms of each slab alone, for up to three pairs of endings. The values are those of the pair with the highest work of separation less the cost of its two cuts, which is the potential's less what the bare slabs gain in DFT. That pair's bare film is then compared, by its shape, with a table, made once beforehand, of the substrates that this library's calculations relaxed for the same cut of its face. Here the most like of them lies clearly above the lowest in a cell that tiles this one, of those with no more paired anions. So the film is also started from that lowest slab, strained to fit, and relaxed and run in the same way as the search's. It ends 0.83 J/m² lower, so the work of separation, the film's bare levels and the dipole are that film's. The field that carries the film's band edges to the interface in the joined cell is still fitted with the search's own film. Band edges are those of the unstrained bulk crystals in HSE06, plus any spin–orbit shift, lined up by the atoms' potentials in each slab's middle, and followed to the interface along any field there. The spin–orbit shifts of Ba₂ZrO₄ are from r²SCAN in VASP.", "check_against_measurements": {"summary": "The valence offsets were compared with published measurements on 103 pairs, whatever face was measured, and the conduction offsets on 40, many of them derived from measured gaps. They were 0.91 and 0.93 eV off (root mean square). Half of the valence offsets were within 0.38 eV, but 19 missed by over 1 eV, and the worst by 3.9 eV. Sorted afterwards, those with a face that is said to be made neutral by a partly filled plane, or with a warning of a field, did no better than predicting no change, and those with a gap of over 6 eV were about 1.2 eV off. The work and the dipole are unchecked. About a fifth of the library was added after this comparison: most of its magnets, ordered alloys and semimetals, every crystal of over 24 atoms, and those with Pr, Nd or a noble gas.", "properties": {"valence offset": {"bar": "missed, with a mean error in a change of 0.92 eV, against a bar of 0.35 and 1.76 for predicting no change", "least_change_taken_as_resolved": "0.95 eV"}, "conduction offset": {"bar": "missed, with a mean error in a change of 0.70 eV, against a bar of 0.35 and 1.42 for predicting no change", "least_change_taken_as_resolved": "0.95 eV"}}}, "known_limit": "Our DFT code often warns that a k-mesh, which is shifted off Γ, lacks the crystal's symmetry. For 107 bulk crystals with that warning, the HSE06 gaps were within 0.1 eV of VASP's. Its effect on the slabs is untested.", "warnings": ["Nothing tests how far the two crystals would react in time, or whether this interface could be grown. Other faces, endings or oxygen contents can give very different values."], "caution": "Some of these results are doubtful; see the notes after them.", "substrate": {"formula": "Ba2ZrO4", "space_group": "I4/mmm", "lattice_lengths_A": [4.182, 4.182, 13.431], "face": "(001)", "cells_in_the_ending": 1, "outer_planes_before_relaxing": "BaO, ZrO₂ at 2.1 Å", "on_the_relaxed_bare_face": "each element's outermost atom lies at a depth of 0.0 Å for O, 0.1 Å for Ba and 2.1 Å for Zr", "hse06_gap_eV": 4.61, "r2scan_rvv10_gap_without_spin_orbit_coupling_eV": 3.61, "spin_orbit_coupling_included": true, "bare_ionisation_energy_eV": 4.71, "bare_electron_affinity_eV": 0.11}, "film": {"formula": "MgAl2O4", "space_group": "Fd-3m", "lattice_lengths_A": [8.062, 8.062, 8.062], "face": "(100)", "cells_in_the_ending": 1, "outer_planes_before_relaxing": "AlO₂, Mg at 1.1 Å, Al₂O₄ at 2.1 Å (the cut goes through a plane of Al₂O₄, and leaves it partly filled, with AlO₂)", "on_the_relaxed_bare_face": "each element's outermost atom lies at a depth of 0.0 Å for O, 1.0 Å for Al and 1.3 Å for Mg", "note": "The lattice lengths are the unstrained crystal's, and the bare levels the strained film's.", "hse06_gap_eV": 7.27, "r2scan_rvv10_gap_without_spin_orbit_coupling_eV": 6.22, "spin_orbit_coupling_included": false, "bare_ionisation_energy_eV": 8.87, "bare_electron_affinity_eV": 1.6}, "fit": "1 cell of MgAl₂O₄(100) on 2 of Ba₂ZrO₄(001), with [01-1] along [1-10], in 35.0 Å² and 105 atoms; the film is strained by +3.7% and +3.7% in the plane and −4.2% along its normal", "values": {"valence_offset_eV": null, "conduction_offset_eV": null, "work_of_separation_J_per_m2": null, "shortest_distance_across_A": null, "interface_dipole_eV": null, "alignment": null}, "standard_errors": {}, "definitions": {"valence_offset_eV": "The film's valence edge less the substrate's.", "conduction_offset_eV": "The film's conduction edge less the substrate's.", "work_of_separation_J_per_m2": "The energy to part the interface into two relaxed slabs, with the film still strained.", "shortest_distance_across_A": "The shortest distance between an atom of the substrate and one of the film.", "interface_dipole_eV": "How far joining raises the film's levels against the substrate's, from where a common vacuum level puts them."}, "search": ["Ba₂ZrO₄ ends, before relaxing and in one cell of its face, in BaO, ZrO₂ at 2.1 Å", "MgAl₂O₄ ends, before relaxing and in one cell of its face, in AlO₂, Mg at 1.1 Å, Al₂O₄ at 2.1 Å (the cut goes through a plane of Al₂O₄, and leaves it partly filled, with AlO₂)"], "other_endings": [], "bonding": null, "structure": {"cell_A": [[4.182, 4.182, 0.0], [-4.182, 4.182, 0.0], [0.0, 0.0, 50.4]], "symbols": "O Ba Zr O O Ba O O Ba Zr O O Ba O O Ba Zr O O Ba O O Ba Zr O O Ba O O Ba Zr O O Ba O O Ba Zr O O Ba O O Al O Mg O O Al Al O O Mg O O Al Al O O Mg O O Al Al O O Mg O O Al Al O O Mg O O Al Al O O Mg O O Al Al O O Mg O O Al Al O O Mg O O Al Al O O Mg O Al O", "substrate_atoms": 42, "positions_from_the_learned_potential_A": [[4.17, 4.19, 6.55], [-2.09, 6.28, 6.67], [4.18, 4.18, 8.61], [-2.1, 4.18, 8.62], [-0.01, 2.09, 8.62], [2.09, 2.09, 10.62], [-0.01, 0.01, 10.76], [2.09, 2.09, 13.23], [0.0, 0.0, 13.36], [2.09, 2.09, 15.34], [0.0, 2.09, 15.34], [-2.09, 4.18, 15.34], [0.0, 0.0, 17.33], [2.09, 2.09, 17.46], [0.03, 0.04, 19.93], [-2.1, 6.25, 20.08], [0.0, 8.33, 22.0], [-2.1, 4.13, 22.06], [0.0, 2.07, 22.08], [-2.13, 6.17, 24.04], [-0.05, 0.13, 24.21], [-0.01, 4.19, 6.55], [-2.09, 2.09, 6.67], [-0.0, 4.18, 8.61], [2.09, 4.18, 8.62], [-0.01, 6.27, 8.62], [2.09, 6.27, 10.62], [-0.01, 4.19, 10.76], [-2.09, 2.09, 13.23], [0.0, 4.18, 13.36], [-2.09, 2.09, 15.34], [-0.0, 6.27, 15.34], [2.09, 4.18, 15.34], [0.0, 4.18, 17.33], [-2.09, 2.09, 17.46], [-0.02, 4.19, 19.92], [2.1, 6.26, 20.09], [-0.0, 4.17, 22.1], [2.1, 4.15, 21.98], [-0.01, 6.28, 22.01], [2.14, 6.1, 24.1], [0.07, 4.38, 24.11], [-1.6, 6.22, 43.85], [2.14, 3.5, 43.23], [1.41, 5.03, 43.33], [-0.59, 5.06, 42.76], [-0.03, 1.42, 41.64], [2.55, 3.71, 41.5], [2.25, 5.81, 41.62], [0.26, 7.99, 41.32], [0.33, 6.08, 41.36], [-1.98, 3.62, 41.59], [1.22, 2.54, 40.54], [0.46, 7.82, 39.53], [2.2, 5.96, 39.67], [-1.78, 3.71, 39.6], [0.27, 5.82, 39.55], [0.14, 3.84, 39.53], [-1.69, 5.65, 39.5], [3.37, 4.79, 38.59], [0.13, 5.66, 37.69], [-1.67, 3.85, 37.69], [-1.82, 5.8, 37.64], [0.27, 3.71, 37.64], [0.42, 1.75, 37.58], [2.22, 3.57, 37.58], [1.32, 6.84, 36.67], [0.41, 3.57, 35.76], [-1.95, 5.94, 35.76], [2.37, 3.71, 35.71], [0.28, 1.62, 35.71], [0.14, 8.03, 35.65], [2.5, 5.66, 35.65], [-0.77, 4.75, 34.74], [0.13, 1.48, 33.83], [2.51, 3.85, 33.83], [2.37, 5.8, 33.78], [0.27, 7.89, 33.78], [0.42, 5.94, 33.72], [-1.96, 3.57, 33.72], [1.32, 2.66, 32.81], [0.41, 7.75, 31.9], [2.23, 5.94, 31.9], [-1.82, 3.71, 31.85], [0.28, 5.8, 31.85], [0.14, 3.85, 31.79], [-1.68, 5.66, 31.79], [3.37, 4.72, 30.9], [0.14, 5.66, 29.95], [-1.67, 3.83, 29.97], [-1.81, 5.79, 29.93], [0.28, 3.72, 29.93], [0.4, 1.77, 29.98], [2.21, 3.55, 29.81], [1.34, 6.81, 28.87], [0.37, 3.5, 27.99], [-2.04, 5.83, 28.09], [2.34, 3.68, 27.89], [0.19, 1.58, 28.21], [0.17, 8.11, 27.87], [2.56, 5.6, 27.92], [-1.05, 4.48, 27.03], [2.66, 3.29, 26.15], [0.14, 8.01, 25.92], [-2.32, 3.74, 25.88]], "relaxed_positions_A": [[4.17, 4.19, 6.55], [-2.09, 6.28, 6.67], [4.18, 4.18, 8.61], [-2.1, 4.18, 8.62], [-0.01, 2.09, 8.62], [2.09, 2.09, 10.62], [-0.01, 0.01, 10.76], [2.09, 2.09, 13.23], [0.0, 0.0, 13.36], [2.09, 2.09, 15.34], [0.0, 2.09, 15.34], [-2.09, 4.18, 15.34], [0.0, 0.0, 17.33], [2.09, 2.09, 17.46], [0.03, 0.04, 19.95], [-2.1, 6.26, 20.08], [-0.0, 8.35, 22.0], [-2.11, 4.14, 22.08], [-0.01, 2.09, 22.08], [-2.14, 6.19, 24.02], [-0.07, 0.17, 24.23], [-0.01, 4.19, 6.55], [-2.09, 2.09, 6.67], [-0.0, 4.18, 8.61], [2.09, 4.18, 8.62], [-0.01, 6.27, 8.62], [2.09, 6.27, 10.62], [-0.01, 4.19, 10.76], [-2.09, 2.09, 13.23], [0.0, 4.18, 13.36], [-2.09, 2.09, 15.34], [0.0, 6.27, 15.34], [2.09, 4.18, 15.34], [0.0, 4.18, 17.33], [-2.09, 2.09, 17.46], [-0.03, 4.22, 19.94], [2.09, 6.27, 20.09], [-0.0, 4.18, 22.1], [2.1, 4.15, 22.0], [-0.02, 6.3, 22.04], [2.13, 6.13, 24.08], [0.07, 4.38, 24.14], [-1.6, 6.19, 43.86], [2.15, 3.47, 43.24], [1.42, 5.0, 43.34], [-0.59, 5.03, 42.78], [-0.03, 1.39, 41.65], [2.56, 3.68, 41.51], [2.25, 5.78, 41.64], [0.27, 7.96, 41.33], [0.34, 6.06, 41.37], [-1.98, 3.6, 41.6], [1.23, 2.51, 40.55], [0.47, 7.8, 39.54], [2.21, 5.94, 39.69], [-1.77, 3.69, 39.61], [0.27, 5.79, 39.56], [0.14, 3.82, 39.54], [-1.68, 5.63, 39.51], [3.37, 4.77, 38.6], [0.14, 5.64, 37.71], [-1.67, 3.82, 37.71], [-1.81, 5.77, 37.65], [0.28, 3.68, 37.65], [0.42, 1.73, 37.6], [2.23, 3.55, 37.6], [1.33, 6.82, 36.68], [0.42, 3.54, 35.78], [-1.95, 5.92, 35.78], [2.37, 3.68, 35.72], [0.28, 1.59, 35.72], [0.14, 8.01, 35.67], [2.51, 5.63, 35.66], [-0.76, 4.73, 34.76], [0.14, 1.45, 33.84], [2.51, 3.82, 33.84], [2.37, 5.77, 33.79], [0.28, 7.86, 33.79], [0.42, 5.91, 33.73], [-1.95, 3.55, 33.73], [1.33, 2.64, 32.82], [0.42, 7.72, 31.91], [2.24, 5.92, 31.91], [-1.81, 3.68, 31.86], [0.28, 5.77, 31.86], [0.14, 3.82, 31.8], [-1.67, 5.63, 31.8], [3.37, 4.69, 30.91], [0.15, 5.64, 29.96], [-1.67, 3.8, 29.98], [-1.81, 5.76, 29.94], [0.28, 3.7, 29.93], [0.39, 1.75, 29.99], [2.21, 3.52, 29.82], [1.36, 6.79, 28.85], [0.37, 3.48, 27.98], [-2.04, 5.8, 28.11], [2.36, 3.63, 27.89], [0.19, 1.55, 28.21], [0.17, 8.09, 27.88], [2.56, 5.55, 27.91], [-1.0, 4.53, 26.96], [2.72, 3.18, 26.17], [0.14, 8.0, 25.93], [-2.31, 3.73, 25.89]], "largest_force_eV_per_A": 0.03}, "notes_on_the_results": {"warnings": ["MgAl₂O₄'s bare levels, and so the dipole, are those of its partly filled plane, and may be far from a real surface's. So may the line-up, where the crystals hardly bond.", "Alone, the slab of MgAl₂O₄ has rearranged, moving an atom of O by 2.8 Å. Its bare levels are that slab's, and the work is measured against it.", "The joined cell is the search's own, and wasn't started again from the lower bare film, so it may not be the lowest. A lower one would have a higher work, and could have another line-up and dipole.", "The comparison with measurements had each search's own bare slabs and joined cell, so it doesn't test a work that is found this way."], "why_null": "Values of valence_offset_eV, conduction_offset_eV, work_of_separation_J_per_m2, shortest_distance_across_A, interface_dipole_eV, alignment and bonding that aren't known to be sound are left out."}, "run_times": ["structure search with the learned potential PET-MAD and D3 (105 atoms): 329 s on 16 vCPUs (AMD EPYC).", "r²SCAN+rVV10 potentials and edges of a bulk crystal in our DFT code, 2 runs (7 to 14 atoms): 4 to 8 s each on 16 vCPUs (AMD EPYC).", "HSE06 band edges of a bulk crystal in our DFT code, 2 runs (7 to 14 atoms): 9 to 11 s each on 16 vCPUs (AMD EPYC, Intel Xeon).", "r²SCAN+rVV10 relaxation of a slab in our DFT code, 3 runs (42 to 105 atoms): 40 to 331 s each on 16 vCPUs (AMD EPYC).", "r²SCAN+rVV10 single point of a slab in our DFT code, 3 runs (42 to 105 atoms): 15 to 81 s each on 16 vCPUs (AMD EPYC).", "r²SCAN+rVV10 relaxation of the film that starts from the table's slab in our DFT code (63 atoms): 82 s on 16 vCPUs (Intel Xeon).", "r²SCAN+rVV10 single point of the film that starts from the table's slab in our DFT code (63 atoms): 50 s on 16 vCPUs (Intel Xeon).", "HSE06 band edges of Ba₂ZrO₄, at listed points and over the zone, in our DFT code (7 atoms): 14 s on 16 vCPUs (AMD EPYC).", "HSE06 band edges of MgAl₂O₄, at listed points and over the zone, in our DFT code (14 atoms): 17 s on 16 vCPUs (AMD EPYC)."]}